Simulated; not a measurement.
{"property": "energy of slip along a plane", "host": "Sn", "host_structure": "β-phase", "slip": "slip by 1/2[1 -1 1] on (1 1 0)", "series": ["The slip by 1/2[1 -1 1] on (1 1 0) in β-phase crystals", "Slip in β-phase Sn"], "definition": "It's the generalised stacking-fault energy: the excess over the perfect crystal, for each unit of area, as the crystal above a plane slips on that below. Its highest value is the unstable fault energy, and isn't a dislocation's Peierls barrier. On the straight path the atoms and the cell relax only along the normal. Its second half mirrors its first. On the free path they also relax sideways, at right angles to the vector. No atom relaxes along the vector, and the plane keeps its smallest cell, so a lower route may exist. This slip was chosen for its wide gap and short vector, and needn't be one that the crystal uses.", "method": "r²SCAN, with plane waves and PAW, in a leaning periodic cell of 10 atoms with no vacuum, and one slip plane in its 21 Å. The learned potential PET-MAD mapped 165 shifts, up to 1.6 Å to either side of the straight path. Its lowest route gave the free path's starts. The plane waves faded out smoothly about a cutoff of 300 eV, with Gaussian smearing of 0.2 eV, and energies are taken to zero width. It was relaxed on 14×10×4 (generalised) k-points, and its energy is on 27×19×4 (generalised). The DFT code's search for lower electronic states ran on each final structure, and included magnetic ones. PBEsol, RPBE and LDA repeated the highest points as single points on r²SCAN's structures, at 300, 300 and 300 eV. The structures were scaled by 0.991 for PBEsol, 1.020 for RPBE and 0.983 for LDA, which brings the pure host to that functional's own volume. There is no spin–orbit coupling, and no vibration or temperature. Neighbours are listed out to 3.72 Å, or to 1.22 times the nearest one's distance if that is more.", "known_errors": "The energy of slip hasn't been checked against measurements. Cells half as long again moved six curves' tops by 0.3% on average. A search on a wider grid, with about four times the points, found no lower unbroken path for any of 20 curves drawn at random.", "geometry_r2SCAN": {"vector_in_the_printed_cells_ang": [-1.594, -4.161, 0.0], "its_length_ang": 4.456, "gap_between_the_atomic_planes_ang": 2.081}, "straight_path": {"highest_energy_mJ_per_m2": {"r2SCAN": 537, "PBEsol": 561, "RPBE": 363, "LDA": 597}, "agreement": "The methods agree on the sign. They span 234, or 45% of their mean size.", "its_share_of_the_vector": 0.5, "steepest_slope_r2SCAN_GPa": 4.94, "curve_r2SCAN": {"share_of_the_vector": [0.062, 0.125, 0.188, 0.25, 0.312, 0.375, 0.438, 0.5], "energy_mJ_per_m2": [65.0, 196, 318, 406, 465, 504, 527, 537], "restoring_stress_GPa": [4.01, 4.79, 3.76, 2.57, 1.74, 1.1, 0.54, 0.0], "expansion_along_the_normal_ang": [0.03, 0.12, 0.23, 0.33, 0.39, 0.43, 0.46, 0.45], "shortest_distance_across_the_plane_ang": ["Sn–Sn 2.95", "Sn–Sn 2.93", "Sn–Sn 2.95", "Sn–Sn 2.98", "Sn–Sn 3.00", "Sn–Sn 3.02", "Sn–Sn 3.06", "Sn–Sn 3.10"]}, "at_the_highest_point_r2SCAN": {"on_the_coarser_mesh_mJ_per_m2": 533, "nearest_inequivalent_atoms": [{"element": "Sn", "height_ang": -5.43, "neighbours_ang": "2 Sn at 3.040, 2 Sn at 3.060, 2 Sn at 3.188", "bader_charge_e": 0.01}, {"element": "Sn", "height_ang": -3.33, "neighbours_ang": "2 Sn at 2.996, 2 Sn at 3.060, 2 Sn at 3.188", "bader_charge_e": -0.01}, {"element": "Sn", "height_ang": -1.33, "neighbours_ang": "2 Sn at 2.996, 2 Sn at 3.102, 2 Sn at 3.188", "bader_charge_e": 0.01}], "cell_ang": [[3.188, 0.0, 0.0], [1.594, 4.161, 0.0], [-0.797, 2.081, 21.257]], "atoms_ang": ["Sn 2.391 2.081 0.779", "Sn 3.188 4.161 2.847", "Sn 0.797 2.081 4.945", "Sn 1.594 4.161 6.947", "Sn 3.188 4.161 9.608", "Sn 2.391 2.081 11.611", "Sn 1.594 4.161 13.709", "Sn 0.797 2.081 15.777", "Sn 3.188 4.161 17.865", "Sn 2.391 2.081 19.947"]}}, "free_path": "It leapt 3.0 Å sideways between two points, past a ridge that wasn't calculated, so it gives no barrier.", "perfect_crystal_r2SCAN": {"space_group": "I4_1/amd (141)", "unstrained_cell_to_which_the_indices_refer": {"a_ang": 5.885, "b_ang": 5.885, "c_ang": 3.188, "alpha": 90.0, "beta": 90.0, "gamma": 90.0}, "bulk_modulus_at_fixed_shape_and_sites_GPa": 54, "atoms": [{"element": "Sn", "neighbours_ang": "4 Sn at 3.049, 2 Sn at 3.188", "bader_charge_e": 0.0}]}, "run_times": ["r²SCAN relaxation of the perfect crystal, in the DFT code (2 atoms): 27 s on 8 vCPUs (AMD EPYC).", "a search of paths of slip on the learned potential PET-MAD (6 atoms): 17 s on 16 vCPUs (AMD EPYC).", "r²SCAN single points of the perfect crystal, in the DFT code (10 atoms): 229 s on 8 vCPUs (Intel Xeon).", "r²SCAN relaxations and single points along a slip, in the DFT code, 3 runs (10 atoms): 1,053 to 5,010 s each on 16 vCPUs (AMD EPYC 9755, Intel Xeon).", "PBEsol search for the perfect crystal's volume, in the DFT code (2 atoms): 20 s on 8 vCPUs (Intel Xeon).", "PBEsol single points on r²SCAN's structures, in the DFT code (10 atoms): 199 s on 16 vCPUs (AMD EPYC 9755).", "RPBE search for the perfect crystal's volume, in the DFT code (2 atoms): 32 s on 8 vCPUs (Intel Xeon).", "RPBE single points on r²SCAN's structures, in the DFT code (10 atoms): 308 s on 16 vCPUs (AMD EPYC 9755).", "LDA search for the perfect crystal's volume, in the DFT code (2 atoms): 20 s on 8 vCPUs (Intel Xeon).", "LDA single points on r²SCAN's structures, in the DFT code (10 atoms): 339 s on 16 vCPUs (Intel Xeon)."]}